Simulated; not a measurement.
{"series": "Ordered monolayers: R = benzyl; bare anatase TiO₂(101); 5.17 molecules per nm²", "what_changes": "the head", "about": "These values are gathered from the members' own records, and the series may have further members that aren't given here. A pair of members is compared in the methods that have both. The methods disagree on it if two put it in opposite orders, each by more than any stated margin, and it's otherwise too close to tell if one is within that margin. Signs are counted likewise. A percentage is null where the mean size is within the margin. Agreement between methods doesn't show that they're right.", "quantities": [{"quantity": "the energy of the equation, per molecule, in eV", "methods_and_checks": ["Plane-wave PAW DFT in VASP 6.6.1, at 0 K with no vibrations. rev-vdW-DF2 relaxed the structures, and r²SCAN+rVV10, optB88-vdW and BEEF-vdW are single points on those. These calculations missed our marks against measured monolayers, as their changes of work function are off by 69 to 87%, mostly too negative, and their energies are unchecked. A second, harder search of 55 random layers found a packing over 0.1 eV lower for 3 of them, by up to 0.3 eV (16%). It moved their changes of work function, which depend strongly on the packing, by about 0.14 eV (12%) on average, and by up to 1.6 eV."], "members": [{"member": "R–COOH → RCOO* + H*", "rev-vdW-DF2": -1.39, "r²SCAN+rVV10": -1.58, "optB88-vdW": -1.69, "BEEF-vdW": -0.8}, {"member": "R–PO(OH)₂ → RPO₃H* + H*", "note": "Protons moved as it relaxed. In each cell the molecules have given 1 to the face, where by the equation they give 2. The values are of the relaxed structure.", "rev-vdW-DF2": -1.94, "r²SCAN+rVV10": -2.21, "optB88-vdW": -2.27, "BEEF-vdW": -1.07}, {"member": "R–SH → RS* + H*", "note": "Protons moved as it relaxed. In each cell the molecules have given 1 to the face, where by the equation they give 2. The values are of the relaxed structure.", "rev-vdW-DF2": -0.93, "r²SCAN+rVV10": -1.1, "optB88-vdW": -1.17, "BEEF-vdW": -0.37}], "agreement": {"margin": 0.1, "all methods": {"on_each_member's_sign": {"agree": 3, "disagree": 0}, "on_each_pair's_order": {"agree": 3, "disagree": 0}}, "r²SCAN+rVV10 against rev-vdW-DF2": {"on_each_member's_sign": {"agree": 3, "disagree": 0}, "on_each_pair's_order": {"agree": 3, "disagree": 0}, "mean_difference": -0.21, "mean_absolute_difference_as_percent_of_the_mean_size": 14.8, "mean_absolute_difference_in_changes_between_members_as_percent_of_their_mean_size": 9.9}, "optB88-vdW against rev-vdW-DF2": {"on_each_member's_sign": {"agree": 3, "disagree": 0}, "on_each_pair's_order": {"agree": 3, "disagree": 0}, "mean_difference": -0.29, "mean_absolute_difference_as_percent_of_the_mean_size": 20.4, "mean_absolute_difference_in_changes_between_members_as_percent_of_their_mean_size": 8.9}, "BEEF-vdW against rev-vdW-DF2": {"on_each_member's_sign": {"agree": 3, "disagree": 0}, "on_each_pair's_order": {"agree": 3, "disagree": 0}, "mean_difference": 0.673, "mean_absolute_difference_as_percent_of_the_mean_size": 47.4, "mean_absolute_difference_in_changes_between_members_as_percent_of_their_mean_size": 30.7}}}, {"quantity": "the change of work function, in eV", "methods_and_checks": ["Plane-wave PAW DFT in VASP 6.6.1, at 0 K with no vibrations. rev-vdW-DF2 relaxed the structures, and r²SCAN+rVV10, optB88-vdW and BEEF-vdW are single points on those. These calculations missed our marks against measured monolayers, as their changes of work function are off by 69 to 87%, mostly too negative, and their energies are unchecked. A second, harder search of 55 random layers found a packing over 0.1 eV lower for 3 of them, by up to 0.3 eV (16%). It moved their changes of work function, which depend strongly on the packing, by about 0.14 eV (12%) on average, and by up to 1.6 eV."], "members": [{"member": "R–COOH → RCOO* + H*", "rev-vdW-DF2": -0.8, "r²SCAN+rVV10": -0.73, "optB88-vdW": -0.8, "BEEF-vdW": -0.71}, {"member": "R–PO(OH)₂ → RPO₃H* + H*", "note": "Protons moved as it relaxed. In each cell the molecules have given 1 to the face, where by the equation they give 2. The values are of the relaxed structure.", "rev-vdW-DF2": -1.24, "r²SCAN+rVV10": -1.2, "optB88-vdW": -1.24, "BEEF-vdW": -1.2}, {"member": "R–SH → RS* + H*", "note": "Protons moved as it relaxed. In each cell the molecules have given 1 to the face, where by the equation they give 2. The values are of the relaxed structure.", "rev-vdW-DF2": -1.22, "r²SCAN+rVV10": -1.18, "optB88-vdW": -1.23, "BEEF-vdW": -1.19}], "agreement": {"margin": 0.3, "all methods": {"on_each_member's_sign": {"agree": 3, "disagree": 0}, "on_each_pair's_order": {"agree": 2, "disagree": 0, "too_close_to_tell": 1}}, "r²SCAN+rVV10 against rev-vdW-DF2": {"on_each_member's_sign": {"agree": 3, "disagree": 0}, "on_each_pair's_order": {"agree": 2, "disagree": 0, "too_close_to_tell": 1}, "mean_difference": 0.05, "mean_absolute_difference_as_percent_of_the_mean_size": 4.6, "mean_absolute_difference_in_changes_between_members_as_percent_of_their_mean_size": null}, "optB88-vdW against rev-vdW-DF2": {"on_each_member's_sign": {"agree": 3, "disagree": 0}, "on_each_pair's_order": {"agree": 2, "disagree": 0, "too_close_to_tell": 1}, "mean_difference": -0.00333, "mean_absolute_difference_as_percent_of_the_mean_size": 0.3, "mean_absolute_difference_in_changes_between_members_as_percent_of_their_mean_size": null}, "BEEF-vdW against rev-vdW-DF2": {"on_each_member's_sign": {"agree": 3, "disagree": 0}, "on_each_pair's_order": {"agree": 2, "disagree": 0, "too_close_to_tell": 1}, "mean_difference": 0.0533, "mean_absolute_difference_as_percent_of_the_mean_size": 4.9, "mean_absolute_difference_in_changes_between_members_as_percent_of_their_mean_size": null}}}]}